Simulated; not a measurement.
{"material": "Fm-3m MgSe(100) on Pm-3m CsAu(100)", "family": "junctions of semiconductors and insulators", "design": {"substrate": "CsAu", "film": "MgSe", "fit": 1}, "method": "One abrupt interface between two stoichiometric slabs in vacuum, at 0 K, with the film strained to the substrate. Indices are on the axes of each space group's standard setting. Each crystal was relaxed beforehand in r²SCAN+rVV10 in VASP. The learned potential PET-MAD ranked its faces and endings, and with D3 chose the arrangement, and but for magnetic metals and some other magnets set the film's thinning and inner displacements and each slab's far face, which DFT holds as they are. r²SCAN+rVV10 in our DFT code (PAW, 480 eV, dipole correction) relaxed up to 6 Å on each side of the interface, and the same atoms of each slab alone, for up to three pairs of endings. The values are those of the pair with the highest work of separation less the cost of its two cuts, which is the potential's less what the bare slabs gain in DFT. Band edges are those of the unstrained bulk crystals in HSE06, plus any spin–orbit shift from r²SCAN in VASP, lined up by the atoms' potentials in each slab's middle, and followed to the interface along any field there.", "check_against_measurements": {"summary": "The valence offsets were compared with published measurements on 103 pairs, whatever face was measured, and the conduction offsets on 40, many of them derived from measured gaps. They were 0.91 and 0.93 eV off (root mean square). Half of the valence offsets were within 0.38 eV, but 19 missed by over 1 eV, and the worst by 3.9 eV. Sorted afterwards, those with a face that is said to be made neutral by a partly filled plane, or with a warning of a field, did no better than predicting no change, and those with a gap of over 6 eV were about 1.2 eV off. The work and the dipole are unchecked. About a fifth of the library was added after this comparison: most of its magnets, ordered alloys and semimetals, every crystal of over 24 atoms, and those with Pr, Nd or a noble gas.", "properties": {"valence offset": {"bar": "missed, with a mean error in a change of 0.92 eV, against a bar of 0.35 and 1.76 for predicting no change", "least_change_taken_as_resolved": "0.95 eV"}, "conduction offset": {"bar": "missed, with a mean error in a change of 0.70 eV, against a bar of 0.35 and 1.42 for predicting no change", "least_change_taken_as_resolved": "0.95 eV"}}}, "known_limit": "Our DFT code often warns that a k-mesh, which is shifted off Γ, lacks the crystal's symmetry. For 107 bulk crystals with that warning, the HSE06 gaps were within 0.1 eV of VASP's. Its effect on the slabs is untested.", "warnings": ["Nothing tests how far the two crystals would react in time, or whether this interface could be grown. Other faces, endings or oxygen contents can give very different values."], "caution": "Some of these results are doubtful; see the notes after them.", "substrate": {"formula": "CsAu", "space_group": "Pm-3m", "lattice_lengths_A": [4.21, 4.21, 4.21], "face": "(100)", "cells_in_the_ending": 2, "outer_planes_before_relaxing": "Au, Cs₂ at 2.1 Å", "on_the_relaxed_bare_face": "each element's outermost atom lies at a depth of 0.0 Å for Au and 1.7 Å for Cs", "hse06_gap_eV": 1.07, "r2scan_rvv10_gap_without_spin_orbit_coupling_eV": 1.21, "spin_orbit_coupling_included": true, "bare_ionisation_energy_eV": 5.06, "bare_electron_affinity_eV": 3.99}, "film": {"formula": "MgSe", "space_group": "Fm-3m", "lattice_lengths_A": [5.451, 5.451, 5.451], "face": "(100)", "cells_in_the_ending": 1, "outer_planes_before_relaxing": "MgSe, MgSe at 2.7 Å", "on_the_relaxed_bare_face": "each element's outermost atom lies at a depth of 0.0 Å for Se and 0.3 Å for Mg", "note": "The lattice lengths are the unstrained crystal's, and the bare levels the strained film's.", "hse06_gap_eV": 2.54, "r2scan_rvv10_gap_without_spin_orbit_coupling_eV": 2.47, "spin_orbit_coupling_included": true, "bare_ionisation_energy_eV": 5.52, "bare_electron_affinity_eV": 2.99}, "fit": "5 cells of MgSe(100) on 4 of CsAu(100), with [031] along [001], in 70.9 Å² and 118 atoms; the film is strained by −2.3% and −2.3% in the plane and +1.6% along its normal", "values": {"valence_offset_eV": -0.63, "conduction_offset_eV": 0.83, "work_of_separation_J_per_m2": 0.42, "shortest_distance_across_A": 2.7, "interface_dipole_eV": -0.17, "alignment": "straddling (type I), with the lower conduction edge in CsAu and the higher valence edge in CsAu"}, "standard_errors": {}, "definitions": {"valence_offset_eV": "The film's valence edge less the substrate's.", "conduction_offset_eV": "The film's conduction edge less the substrate's.", "work_of_separation_J_per_m2": "The energy to part the interface into two relaxed slabs, with the film still strained.", "shortest_distance_across_A": "The shortest distance between an atom of the substrate and one of the film.", "interface_dipole_eV": "How far joining raises the film's levels against the substrate's, from where a common vacuum level puts them."}, "search": ["the learned potential PET-MAD, with D3's dispersion, relaxed 32 placings of 2 pairs of endings, and has a work of separation of 0.47 J/m² for this one", "CsAu(100) is made neutral by a partly filled outer plane, and ends, before relaxing and in 2 cells of its face, in Au, Cs₂ at 2.1 Å", "MgSe ends, before relaxing and in one cell of its face, in MgSe, MgSe at 2.7 Å"], "other_endings": ["in the same DFT with CsAu ending in Cs, Au₂ at 2.1 Å, which ranks 0.24 J/m² behind: valence offset −3.00 eV, conduction offset −1.53 eV, dipole +0.65 eV and work of separation 0.15 J/m², with a bare ionisation energy of 1.88 eV for CsAu and Se–Cs nearest across (its joined cell's furthest atom, of Cs, moved 0.48 Å; less sure, for charge in r²SCAN's own bands)"], "bonding": "shortest distance across 2.70 Å (Mg–Au, the film's atom first); contacts within 1.17 times their covalent radii and 0.7 Å of both atoms' shortest: Mg–Au 2.8 per nm² at 2.70 Å, Mg–Cs 4.2 per nm² at 3.94–4.37 Å, Se–Cs 1.4 per nm² at 4.22 Å", "structure": {"cell_A": [[0.0, 8.42, 0.0], [-8.42, 0.0, 0.0], [0.0, 0.0, 57.6]], "symbols": "Au Cs Cs Au Au Cs Cs Au Au Cs Cs Au Au Cs Cs Au Au Cs Cs Au Au Cs Cs Au Au Cs Cs Au Au Cs Cs Au Au Cs Cs Au Au Cs Cs Au Au Cs Cs Au Au Cs Cs Au Mg Se Mg Se Mg Se Mg Se Mg Se Mg Se Mg Se Mg Se Mg Se Mg Se Mg Se Mg Se Mg Se Mg Se Mg Se Mg Se Mg Se Mg Se Mg Se Mg Se Mg Se Mg Se Mg Se Mg Se Mg Se Mg Se Mg Se Mg Se Mg Se Mg Se Mg Se Mg Se Mg Se Mg Se Mg Se", "substrate_atoms": 48, "positions_from_the_learned_potential_A": [[-6.33, 2.1, 7.11], [-0.0, 8.42, 8.82], [-8.41, 4.21, 8.81], [-6.32, 2.1, 10.99], [-6.32, 6.32, 10.89], [0.0, 0.0, 13.01], [0.0, 4.21, 13.01], [-6.31, 2.1, 15.11], [-6.31, 6.31, 15.11], [0.0, 0.0, 17.22], [0.0, 4.21, 17.22], [-6.31, 2.1, 19.32], [-6.31, 6.31, 19.32], [0.0, 0.0, 21.43], [0.0, 4.21, 21.43], [-6.31, 2.1, 23.53], [-6.31, 6.31, 23.53], [0.0, 0.0, 25.64], [0.0, 4.21, 25.64], [-6.13, 2.13, 27.76], [-6.06, 6.29, 27.79], [-8.41, 8.38, 29.42], [-0.01, 4.23, 29.54], [-6.64, 6.37, 31.27], [-2.12, 6.31, 7.11], [-4.21, 4.21, 8.82], [-4.2, 0.0, 8.81], [-2.11, 6.31, 10.99], [-2.11, 2.11, 10.89], [-4.21, 4.21, 13.01], [-4.21, 0.0, 13.01], [-2.1, 6.31, 15.11], [-2.1, 2.1, 15.11], [-4.21, 4.21, 17.22], [-4.21, 0.0, 17.22], [-2.1, 6.31, 19.32], [-2.1, 2.1, 19.32], [-4.21, 4.21, 21.43], [-4.21, 0.0, 21.43], [-2.1, 6.31, 23.53], [-2.1, 2.1, 23.53], [-4.21, 4.21, 25.64], [-4.21, 0.0, 25.64], [-2.39, 6.27, 27.82], [-2.3, 2.13, 27.74], [-4.23, 4.11, 30.27], [-4.19, 8.4, 30.18], [-1.67, 2.01, 31.29], [-5.78, 3.48, 50.26], [-6.62, 0.95, 50.49], [-6.62, 0.96, 47.73], [-5.78, 3.48, 47.61], [-5.78, 3.48, 44.88], [-6.62, 0.96, 44.88], [-6.62, 0.96, 42.12], [-5.78, 3.48, 42.12], [-5.78, 3.48, 39.35], [-6.62, 0.96, 39.35], [-6.64, 0.95, 36.55], [-5.8, 3.47, 36.65], [-0.73, 1.77, 33.77], [-6.55, 0.98, 33.52], [-2.41, 5.17, 50.26], [-3.25, 2.64, 50.49], [-3.25, 2.64, 47.73], [-2.41, 5.16, 47.61], [-2.41, 5.17, 44.88], [-3.25, 2.64, 44.88], [-3.25, 2.64, 42.12], [-2.41, 5.17, 42.12], [-2.41, 5.17, 39.35], [-3.25, 2.64, 39.35], [-3.25, 2.65, 36.58], [-2.39, 5.18, 36.66], [-5.84, 3.49, 34.06], [-3.35, 2.68, 33.84], [-4.1, 0.11, 50.26], [-4.94, 6.01, 50.49], [-4.94, 6.01, 47.73], [-4.1, 0.11, 47.61], [-4.1, 0.12, 44.88], [-4.94, 6.01, 44.88], [-4.94, 6.01, 42.12], [-4.1, 0.12, 42.12], [-4.1, 0.12, 39.35], [-4.94, 6.01, 39.35], [-4.93, 6.0, 36.57], [-4.1, 0.11, 36.64], [-7.46, 6.87, 33.76], [-4.84, 5.97, 33.8], [-0.73, 1.8, 50.26], [-1.57, 7.69, 50.49], [-1.57, 7.69, 47.73], [-0.73, 1.8, 47.61], [-0.73, 1.8, 44.88], [-1.57, 7.69, 44.88], [-1.57, 7.69, 42.12], [-0.73, 1.8, 42.12], [-0.73, 1.8, 39.35], [-1.57, 7.69, 39.35], [-1.54, 7.71, 36.53], [-0.72, 1.8, 36.52], [-4.1, 0.12, 34.06], [-1.62, 7.67, 33.63], [-7.46, 6.85, 50.26], [-8.31, 4.32, 50.49], [-8.3, 4.32, 47.73], [-7.46, 6.85, 47.61], [-7.46, 6.85, 44.88], [-8.31, 4.33, 44.88], [-8.31, 4.33, 42.12], [-7.46, 6.85, 42.12], [-7.46, 6.85, 39.35], [-8.31, 4.33, 39.35], [-8.3, 4.33, 36.54], [-7.45, 6.86, 36.5], [-2.36, 5.16, 34.07], [-8.32, 4.31, 33.71]], "relaxed_positions_A": [[-6.33, 2.1, 7.11], [-0.0, 8.42, 8.82], [-8.41, 4.21, 8.81], [-6.32, 2.1, 10.99], [-6.32, 6.32, 10.89], [0.0, 0.0, 13.01], [0.0, 4.21, 13.01], [-6.31, 2.1, 15.11], [-6.31, 6.31, 15.11], [0.0, 0.0, 17.22], [0.0, 4.21, 17.22], [-6.31, 2.1, 19.32], [-6.31, 6.31, 19.32], [0.0, 0.0, 21.43], [0.0, 4.21, 21.43], [-6.31, 2.1, 23.53], [-6.31, 6.31, 23.53], [0.0, 0.0, 25.64], [0.0, 4.21, 25.64], [-6.08, 2.14, 27.79], [-6.01, 6.28, 27.89], [-8.42, 8.41, 29.39], [0.01, 4.24, 29.52], [-6.63, 6.4, 31.18], [-2.12, 6.31, 7.11], [-4.21, 4.21, 8.82], [-4.2, 0.0, 8.81], [-2.11, 6.31, 10.99], [-2.11, 2.11, 10.89], [-4.21, 4.21, 13.01], [-4.21, 0.0, 13.01], [-2.1, 6.31, 15.11], [-2.1, 2.1, 15.11], [-4.21, 4.21, 17.22], [-4.21, 0.0, 17.22], [-2.1, 6.31, 19.32], [-2.1, 2.1, 19.32], [-4.21, 4.21, 21.43], [-4.21, 0.0, 21.43], [-2.1, 6.31, 23.53], [-2.1, 2.1, 23.53], [-4.21, 4.21, 25.64], [-4.21, 0.0, 25.64], [-2.4, 6.27, 27.82], [-2.33, 2.15, 27.84], [-4.21, 4.17, 30.25], [-4.18, 8.45, 30.15], [-1.68, 2.06, 31.22], [-5.78, 3.47, 50.29], [-6.62, 0.94, 50.52], [-6.62, 0.95, 47.75], [-5.78, 3.47, 47.63], [-5.78, 3.47, 44.91], [-6.62, 0.95, 44.91], [-6.62, 0.95, 42.14], [-5.78, 3.47, 42.14], [-5.78, 3.47, 39.37], [-6.62, 0.95, 39.37], [-6.64, 0.94, 36.52], [-5.8, 3.46, 36.68], [-0.75, 1.77, 33.74], [-6.57, 0.97, 33.61], [-2.41, 5.16, 50.29], [-3.26, 2.63, 50.52], [-3.25, 2.63, 47.75], [-2.41, 5.15, 47.63], [-2.41, 5.16, 44.91], [-3.26, 2.63, 44.91], [-3.26, 2.63, 42.14], [-2.41, 5.16, 42.14], [-2.41, 5.16, 39.37], [-3.26, 2.63, 39.37], [-3.25, 2.64, 36.58], [-2.4, 5.17, 36.69], [-5.84, 3.49, 34.09], [-3.35, 2.67, 33.85], [-4.1, 0.1, 50.29], [-4.94, 6.0, 50.52], [-4.94, 6.0, 47.75], [-4.1, 0.1, 47.63], [-4.1, 0.11, 44.91], [-4.94, 6.0, 44.91], [-4.94, 6.0, 42.14], [-4.1, 0.11, 42.14], [-4.1, 0.11, 39.37], [-4.94, 6.0, 39.37], [-4.94, 5.99, 36.57], [-4.1, 0.11, 36.67], [-7.44, 6.85, 33.73], [-4.84, 5.97, 33.82], [-0.73, 1.79, 50.29], [-1.57, 7.68, 50.52], [-1.57, 7.68, 47.75], [-0.73, 1.79, 47.63], [-0.73, 1.79, 44.91], [-1.57, 7.68, 44.91], [-1.57, 7.68, 42.14], [-0.73, 1.79, 42.14], [-0.73, 1.79, 39.37], [-1.57, 7.68, 39.37], [-1.55, 7.69, 36.52], [-0.73, 1.78, 36.53], [-4.1, 0.11, 34.09], [-1.62, 7.65, 33.65], [-7.47, 6.84, 50.29], [-8.31, 4.31, 50.52], [-8.31, 4.31, 47.75], [-7.47, 6.84, 47.63], [-7.47, 6.84, 44.91], [-8.31, 4.32, 44.91], [-8.31, 4.32, 42.14], [-7.47, 6.84, 42.14], [-7.47, 6.84, 39.37], [-8.31, 4.32, 39.37], [-8.31, 4.32, 36.55], [-7.46, 6.85, 36.53], [-2.37, 5.14, 34.09], [-8.31, 4.3, 33.74]], "largest_force_eV_per_A": 0.041}, "notes_on_the_results": {"warnings": ["CsAu's bare levels, and so the dipole, are those of its partly filled plane, and may be far from a real surface's. So may the line-up, where the crystals hardly bond."]}, "run_times": ["structure search with the learned potential PET-MAD and D3 (118 atoms): 126 s on 16 vCPUs (AMD EPYC).", "r²SCAN+rVV10 potentials and edges of a bulk crystal in our DFT code, 2 runs (2 atoms): 4 to 5 s each on 16 vCPUs (AMD EPYC).", "HSE06 band edges of a bulk crystal in our DFT code, 2 runs (2 atoms): 5 to 6 s each on 16 vCPUs (AMD EPYC).", "r²SCAN+rVV10 relaxation of a slab in our DFT code, 5 runs (48 to 118 atoms): 57 to 359 s each on 16 vCPUs (AMD EPYC, Intel Xeon).", "r²SCAN+rVV10 single point of a slab in our DFT code, 5 runs (48 to 118 atoms): 43 to 461 s each on 16 vCPUs (AMD EPYC)."]}